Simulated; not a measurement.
{"formula": "FrVN2", "space_group": "Fd-3m", "property": "band gap", "method": {"name": "HSE06, without phonons or spin–orbit coupling, but for the values that name the coupling", "program": "dft", "known_error": "In our tests on 150 semiconductors to which it gave 1 to 4 eV, HSE06 missed the measured gap by 0.3 eV on average, and was up to about 1 eV too narrow in ionic ones."}, "notes": ["The change that spin–orbit coupling makes to the gap is from HSE06 made self-consistent with it.", "The remaining notes are on the crystal's structure and ground state.", "Nearly all the compounds of Fr from which the hull is built are copies of like elements' compounds, so a missing competing phase is likelier than usual."], "structure": {"origin_choice": 2, "cell": {"a": 8.374}, "sites": [["Fr", "8a", 0.125, 0.125, 0.125], ["V", "8b", 0.375, 0.375, 0.375], ["N", "16d", 0.5, 0.5, 0.5]], "relaxed_in": "r²SCAN", "starting_structure": "a guess, made by putting other elements into another crystal's structure, with its cell estimated from like compounds, by learned potentials and a fit to DFT's volumes"}, "values": {"band_gap_eV": 1.23, "gap_type": "indirect, but nearly direct", "valence_top_at": "L", "conduction_bottom_at": "Γ", "least_direct_gap_eV": 1.25, "least_direct_gap_at": "Γ", "band_gap_with_spin_orbit_eV": 1.23, "least_direct_gap_with_spin_orbit_eV": 1.25}, "ground_state": {"method": "r²SCAN", "program": "dft", "energy_above_hull_meV_per_atom": 0, "band_gap_eV": 0.75, "band_gap_with_spin_orbit_eV": 0.74, "magnetic_order": "none"}, "run_times": {"this_property": ["HSE06 single point with band energies, 2 runs (8 atoms, bands at 1 k-point): 8 s (3×3×3 k-mesh) and 12 s (5×5×5 k-mesh) on 16 vCPUs (Intel Xeon).", "HSE06 single point (8 atoms, 5×5×5 k-mesh): 15 s on 16 vCPUs (Intel Xeon).", "HSE06+SOC single point with band energies (8 atoms, 3×3×3 k-mesh, bands at 1 k-point): 1.8 min on 32 vCPUs (Intel Xeon).", "Together these used 65 vCPU-minutes."]}}